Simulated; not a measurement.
{"material": "Fm-3m Ar(100) on I4/mmm Ca₂ZnN₂(001)", "family": "junctions of semiconductors and insulators", "design": {"substrate": "Ca2ZnN2", "film": "Ar", "fit": 1}, "method": "One abrupt interface between two stoichiometric slabs in vacuum, at 0 K, with the film strained to the substrate. Indices are on the axes of each space group's standard setting. Each crystal was relaxed beforehand in r²SCAN+rVV10 in VASP. The learned potential PET-MAD ranked its faces and endings, and with D3 chose the arrangement, and but for magnetic metals and some other magnets set the film's thinning and inner displacements and each slab's far face, which DFT holds as they are. r²SCAN+rVV10 in our DFT code (PAW, 480 eV, dipole correction) relaxed up to 6 Å on each side of the interface, and the same atoms of each slab alone, for up to three pairs of endings. The values are those of the pair with the highest work of separation less the cost of its two cuts, which is the potential's less what the bare slabs gain in DFT. Band edges are those of the unstrained bulk crystals in HSE06, plus any spin–orbit shift from r²SCAN in VASP, lined up by the atoms' potentials in each slab's middle, and followed to the interface along any field there.", "check_against_measurements": {"summary": "The valence offsets were compared with published measurements on 103 pairs, whatever face was measured, and the conduction offsets on 40, many of them derived from measured gaps. They were 0.91 and 0.93 eV off (root mean square). Half of the valence offsets were within 0.38 eV, but 19 missed by over 1 eV, and the worst by 3.9 eV. Sorted afterwards, those with a face that is said to be made neutral by a partly filled plane, or with a warning of a field, did no better than predicting no change, and those with a gap of over 6 eV were about 1.2 eV off. The work and the dipole are unchecked. About a fifth of the library was added after this comparison: most of its magnets, ordered alloys and semimetals, every crystal of over 24 atoms, and those with Pr, Nd or a noble gas.", "properties": {"valence offset": {"bar": "missed, with a mean error in a change of 0.92 eV, against a bar of 0.35 and 1.76 for predicting no change", "least_change_taken_as_resolved": "0.95 eV"}, "conduction offset": {"bar": "missed, with a mean error in a change of 0.70 eV, against a bar of 0.35 and 1.42 for predicting no change", "least_change_taken_as_resolved": "0.95 eV"}}}, "known_limit": "Our DFT code often warns that a k-mesh, which is shifted off Γ, lacks the crystal's symmetry. For 107 bulk crystals with that warning, the HSE06 gaps were within 0.1 eV of VASP's. Its effect on the slabs is untested.", "warnings": ["Nothing tests how far the two crystals would react in time, or whether this interface could be grown. Other faces, endings or oxygen contents can give very different values."], "substrate": {"formula": "Ca2ZnN2", "space_group": "I4/mmm", "lattice_lengths_A": [3.563, 3.563, 12.53], "face": "(001)", "cells_in_the_ending": 1, "outer_planes_before_relaxing": "CaN, Zn at 2.0 Å", "on_the_relaxed_bare_face": "each element's outermost atom lies at a depth of 0.0 Å for Ca, 0.2 Å for N and 2.0 Å for Zn", "hse06_gap_eV": 1.6, "r2scan_rvv10_gap_without_spin_orbit_coupling_eV": 0.94, "spin_orbit_coupling_included": true, "bare_ionisation_energy_eV": 2.52, "bare_electron_affinity_eV": 0.93}, "film": {"formula": "Ar", "space_group": "Fm-3m", "lattice_lengths_A": [5.176, 5.176, 5.176], "face": "(100)", "cells_in_the_ending": 1, "outer_planes_before_relaxing": "Ar, Ar at 2.6 Å", "note": "The lattice lengths are the unstrained crystal's, and the bare levels the strained film's.", "hse06_gap_eV": 10.41, "r2scan_rvv10_gap_without_spin_orbit_coupling_eV": 9.53, "spin_orbit_coupling_included": false, "bare_ionisation_energy_eV": 10.89, "bare_electron_affinity_eV": 0.48}, "fit": "1 cell of Ar(100) on 1 of Ca₂ZnN₂(001), with [01-1] along [010], in 12.7 Å² and 27 atoms; the film is strained by −2.6% and −2.6% in the plane and +4.3% along its normal", "values": {"valence_offset_eV": -8.85, "conduction_offset_eV": -0.04, "work_of_separation_J_per_m2": 0.17, "shortest_distance_across_A": 3.27, "interface_dipole_eV": -0.48, "alignment": "between types I and II, as the two conduction edges are nearly level"}, "standard_errors": {}, "definitions": {"valence_offset_eV": "The film's valence edge less the substrate's.", "conduction_offset_eV": "The film's conduction edge less the substrate's.", "work_of_separation_J_per_m2": "The energy to part the interface into two relaxed slabs, with the film still strained.", "shortest_distance_across_A": "The shortest distance between an atom of the substrate and one of the film.", "interface_dipole_eV": "How far joining raises the film's levels against the substrate's, from where a common vacuum level puts them."}, "search": ["the learned potential PET-MAD, with D3's dispersion, relaxed 32 placings, and has a work of separation of 0.12 J/m² for this one", "Ca₂ZnN₂ ends, before relaxing and in one cell of its face, in CaN, Zn at 2.0 Å"], "other_endings": [], "bonding": "shortest distance across 3.27 Å (Ar–Ca, the film's atom first); contacts within 1.17 times their covalent radii and 0.7 Å of both atoms' shortest: Ar–Ca 7.9 per nm² at 3.27 Å", "structure": {"cell_A": [[3.563, 0.0, 0.0], [0.0, 3.563, 0.0], [0.0, 0.0, 56.0]], "symbols": "Ca N Zn N Ca Ca N Zn N Ca Ca N Zn N Ca Ca N Zn N Ca Ar Ar Ar Ar Ar Ar Ar", "substrate_atoms": 20, "positions_from_the_learned_potential_A": [[0.0, 0.0, 6.56], [1.78, 1.78, 6.8], [1.78, 1.78, 8.63], [1.78, 1.78, 10.45], [0.0, 3.56, 10.65], [1.78, 1.78, 12.82], [3.56, 3.56, 13.03], [0.0, 0.0, 14.86], [0.0, 0.0, 16.68], [1.78, 1.78, 16.9], [0.0, 0.0, 19.08], [1.78, 1.78, 19.3], [1.78, 1.78, 21.12], [1.78, 1.78, 22.95], [0.0, 0.0, 23.16], [1.78, 1.78, 25.33], [0.0, 0.0, 25.53], [0.0, 3.54, 27.35], [3.56, 3.51, 29.17], [1.78, 1.73, 29.43], [1.83, 1.59, 49.44], [0.09, 3.37, 46.65], [1.89, 1.59, 43.79], [0.11, 3.38, 41.09], [1.89, 1.59, 38.39], [3.55, 3.49, 35.45], [1.75, 1.73, 32.74]], "relaxed_positions_A": [[0.0, 0.0, 6.56], [1.78, 1.78, 6.8], [1.78, 1.78, 8.63], [1.78, 1.78, 10.45], [0.0, 3.56, 10.65], [1.78, 1.78, 12.82], [3.56, 3.56, 13.03], [0.0, 0.0, 14.86], [0.0, 0.0, 16.68], [1.78, 1.78, 16.9], [0.0, 0.0, 19.08], [1.78, 1.78, 19.3], [1.78, 1.78, 21.12], [1.78, 1.78, 22.95], [0.0, 0.0, 23.16], [1.78, 1.78, 25.34], [0.0, -0.0, 25.55], [0.0, 3.55, 27.37], [3.56, 3.54, 29.2], [1.78, 1.76, 29.41], [1.79, 1.62, 49.29], [0.05, 3.41, 46.5], [1.85, 1.63, 43.64], [0.07, 3.41, 40.94], [1.85, 1.63, 38.24], [3.58, 3.47, 35.47], [1.76, 1.72, 32.68]], "largest_force_eV_per_A": 0.03}, "run_times": ["structure search with the learned potential PET-MAD and D3 (27 atoms): 72 s on 16 vCPUs (AMD EPYC).", "r²SCAN+rVV10 potentials and edges of a bulk crystal in our DFT code, 2 runs (1 to 5 atoms): 7 to 9 s each on 16 vCPUs (Intel Xeon).", "HSE06 band edges of a bulk crystal in our DFT code, 2 runs (1 to 5 atoms): 5 to 6 s each on 16 vCPUs (AMD EPYC).", "r²SCAN+rVV10 relaxation of a slab in our DFT code, 3 runs (7 to 27 atoms): 14 to 65 s each on 16 vCPUs (AMD EPYC).", "r²SCAN+rVV10 single point of a slab in our DFT code, 3 runs (7 to 27 atoms): 7 to 17 s each on 16 vCPUs (AMD EPYC)."]}